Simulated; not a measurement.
{"series": "Wet etching by HF₂⁻, with 6 further water molecules: Si–SiH₃, with OH or SiH₃ on the centre", "what_changes": "the number of SiH₃ groups on the centre", "about": "These values are gathered from the members' own records, and the series may have further members that aren't given here. A pair of members is compared in the methods that have both. The methods disagree on it if two put it in opposite orders, each by more than any stated margin, and it's otherwise too close to tell if one is within that margin. Signs are counted likewise. A percentage is null where the mean size is within the margin. Agreement between methods doesn't show that they're right.", "quantities": [{"quantity": "the free-energy barrier at 25 °C, in kJ/mol, as the largest rise from the separate reactants, their complex or an intermediate", "methods_and_checks": ["Each cluster is a free molecule, whose name gives the bond that breaks after a dash, or as atoms 1 and 2 of its SMILES, and one step's rate isn't a film's etch rate. The functionals' values are def2-TZVPD single points by PySCF 2.15.1, in SMD water unless another continuum is named, on B3LYP-D4's structures, which a learned potential proposed, and with B3LYP-D4's vibrations. Any CCSD(T) is Psi4 1.11's DLPNO, with MP2's correction to the basis limit and ωB97M-V's solvation. The separate reactants are the cluster alone, and the etchant with its waters, each at 1 mol/L but for water, which is pure. Every method's barrier is along the path whose top is the lowest found by ωB97M-V, though it may start from a minimum beside that path, and every method's highest free energy is on that same path, which needn't be the lowest by the other methods. These calculations missed their check against measurements. ωB97M-V's barriers are 13 kJ/mol (17%) off on average for molecules in water, and order 49 of 53 clearly different pairs rightly, but its differences are about as far off as the measured ones are large. Against films' etch rates it's 27 kJ/mol (30%) off for Si, Ge and their compounds, and 44 (54%) too low for metals' oxides. It orders only 24 of 35 clear pairs of films rightly, and wrongly makes nitride faster than silica in dilute HF, and Ge slower than Si in H₂O₂."], "members": [{"member": "Si(OH)₃–SiH₃", "note": "Associative.", "ωB97M-V": 63.4, "PBE0-D3(BJ)": 61.7, "r²SCAN-D4": 58.7, "LC-ωPBE-D3(BJ)": 80.6, "ωB97M-V in C-PCM": 65.2}, {"member": "Si(SiH₃)(OH)₂–SiH₃", "note": "Associative.", "ωB97M-V": 57.1, "PBE0-D3(BJ)": 56.5, "r²SCAN-D4": 53.3, "LC-ωPBE-D3(BJ)": 73.2, "ωB97M-V in C-PCM": 55.4}, {"member": "Si(SiH₃)₂(OH)–SiH₃", "note": "Associative.", "ωB97M-V": 84.8, "PBE0-D3(BJ)": 87.8, "r²SCAN-D4": 87.1, "LC-ωPBE-D3(BJ)": 101.4, "ωB97M-V in C-PCM": 81.5}], "agreement": {"margin": 4.0, "all methods": {"on_each_member's_sign": {"agree": 3, "disagree": 0}, "on_each_pair's_order": {"agree": 3, "disagree": 0}}, "PBE0-D3(BJ) against ωB97M-V": {"on_each_member's_sign": {"agree": 3, "disagree": 0}, "on_each_pair's_order": {"agree": 3, "disagree": 0}, "mean_difference": 0.233, "mean_absolute_difference_as_percent_of_the_mean_size": 2.6, "mean_absolute_difference_in_changes_between_members_as_percent_of_their_mean_size": 17.0}, "r²SCAN-D4 against ωB97M-V": {"on_each_member's_sign": {"agree": 3, "disagree": 0}, "on_each_pair's_order": {"agree": 3, "disagree": 0}, "mean_difference": -2.07, "mean_absolute_difference_as_percent_of_the_mean_size": 5.3, "mean_absolute_difference_in_changes_between_members_as_percent_of_their_mean_size": 25.3}, "LC-ωPBE-D3(BJ) against ωB97M-V": {"on_each_member's_sign": {"agree": 3, "disagree": 0}, "on_each_pair's_order": {"agree": 3, "disagree": 0}, "mean_difference": 16.6, "mean_absolute_difference_as_percent_of_the_mean_size": 24.3, "mean_absolute_difference_in_changes_between_members_as_percent_of_their_mean_size": 4.0}, "ωB97M-V in C-PCM against ωB97M-V": {"on_each_member's_sign": {"agree": 3, "disagree": 0}, "on_each_pair's_order": {"agree": 3, "disagree": 0}, "mean_difference": -1.07, "mean_absolute_difference_as_percent_of_the_mean_size": 3.3, "mean_absolute_difference_in_changes_between_members_as_percent_of_their_mean_size": 18.4}}}, {"quantity": "the path's highest free energy above the separate reactants at 25 °C, in kJ/mol", "methods_and_checks": ["Each cluster is a free molecule, whose name gives the bond that breaks after a dash, or as atoms 1 and 2 of its SMILES, and one step's rate isn't a film's etch rate. The functionals' values are def2-TZVPD single points by PySCF 2.15.1, in SMD water unless another continuum is named, on B3LYP-D4's structures, which a learned potential proposed, and with B3LYP-D4's vibrations. Any CCSD(T) is Psi4 1.11's DLPNO, with MP2's correction to the basis limit and ωB97M-V's solvation. The separate reactants are the cluster alone, and the etchant with its waters, each at 1 mol/L but for water, which is pure. Every method's barrier is along the path whose top is the lowest found by ωB97M-V, though it may start from a minimum beside that path, and every method's highest free energy is on that same path, which needn't be the lowest by the other methods. These calculations missed their check against measurements. ωB97M-V's barriers are 13 kJ/mol (17%) off on average for molecules in water, and order 49 of 53 clearly different pairs rightly, but its differences are about as far off as the measured ones are large. Against films' etch rates it's 27 kJ/mol (30%) off for Si, Ge and their compounds, and 44 (54%) too low for metals' oxides. It orders only 24 of 35 clear pairs of films rightly, and wrongly makes nitride faster than silica in dilute HF, and Ge slower than Si in H₂O₂."], "members": [{"member": "Si(OH)₃–SiH₃", "ωB97M-V": 63.4, "PBE0-D3(BJ)": 61.7, "r²SCAN-D4": 58.7, "LC-ωPBE-D3(BJ)": 80.6, "ωB97M-V in C-PCM": 65.2}, {"member": "Si(SiH₃)(OH)₂–SiH₃", "ωB97M-V": 57.1, "PBE0-D3(BJ)": 56.5, "r²SCAN-D4": 53.3, "LC-ωPBE-D3(BJ)": 73.2, "ωB97M-V in C-PCM": 55.4}, {"member": "Si(SiH₃)₂(OH)–SiH₃", "ωB97M-V": 84.8, "PBE0-D3(BJ)": 87.8, "r²SCAN-D4": 87.1, "LC-ωPBE-D3(BJ)": 101.4, "ωB97M-V in C-PCM": 81.5}], "agreement": {"margin": 4.0, "all methods": {"on_each_member's_sign": {"agree": 3, "disagree": 0}, "on_each_pair's_order": {"agree": 3, "disagree": 0}}, "PBE0-D3(BJ) against ωB97M-V": {"on_each_member's_sign": {"agree": 3, "disagree": 0}, "on_each_pair's_order": {"agree": 3, "disagree": 0}, "mean_difference": 0.233, "mean_absolute_difference_as_percent_of_the_mean_size": 2.6, "mean_absolute_difference_in_changes_between_members_as_percent_of_their_mean_size": 17.0}, "r²SCAN-D4 against ωB97M-V": {"on_each_member's_sign": {"agree": 3, "disagree": 0}, "on_each_pair's_order": {"agree": 3, "disagree": 0}, "mean_difference": -2.07, "mean_absolute_difference_as_percent_of_the_mean_size": 5.3, "mean_absolute_difference_in_changes_between_members_as_percent_of_their_mean_size": 25.3}, "LC-ωPBE-D3(BJ) against ωB97M-V": {"on_each_member's_sign": {"agree": 3, "disagree": 0}, "on_each_pair's_order": {"agree": 3, "disagree": 0}, "mean_difference": 16.6, "mean_absolute_difference_as_percent_of_the_mean_size": 24.3, "mean_absolute_difference_in_changes_between_members_as_percent_of_their_mean_size": 4.0}, "ωB97M-V in C-PCM against ωB97M-V": {"on_each_member's_sign": {"agree": 3, "disagree": 0}, "on_each_pair's_order": {"agree": 3, "disagree": 0}, "mean_difference": -1.07, "mean_absolute_difference_as_percent_of_the_mean_size": 3.3, "mean_absolute_difference_in_changes_between_members_as_percent_of_their_mean_size": 18.4}}}]}